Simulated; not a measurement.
{"material": "P-3m1 HfTe₂(0001) on I4/mmm Ba₂SnO₄(001)", "family": "metals on semiconductors and insulators", "design": {"substrate": "Ba2SnO4", "film": "HfTe2", "fit": 1}, "method": "One abrupt interface between two stoichiometric slabs in vacuum, at 0 K, with the film strained to the substrate. Indices are on the axes of each space group's standard setting. Each crystal was relaxed beforehand in r²SCAN+rVV10 in VASP. The learned potential PET-MAD ranked its faces and endings, and with D3 chose the arrangement, and but for magnetic metals and some other magnets set the film's thinning and inner displacements and each slab's far face, which DFT holds as they are. r²SCAN+rVV10 in our DFT code (PAW, 480 eV, dipole correction) relaxed up to 6 Å on each side of the interface, and the same atoms of each slab alone, for up to three pairs of endings. The values are those of the pair with the highest work of separation less the cost of its two cuts, which is the potential's less what the bare slabs gain in DFT. Band edges are those of the unstrained bulk crystals in HSE06, plus any spin–orbit shift from r²SCAN in VASP, lined up by the atoms' potentials in each slab's middle, and followed to the interface along any field there.", "check_against_measurements": {"summary": "The barriers were compared with published measurements on 249 pairs, whatever face was measured and with a pair's two barriers related by its measured gap, and were 0.45 eV off for electrons and 0.53 for holes (root mean square), with the largest misses on wide gaps. Their differences between two substrates under one metal beat predicting none, though for electrons only narrowly without the gaps of over 5 eV, but those between two metals on one substrate didn't: they were 0.44 eV off against 0.38, though 70% of those measured at 0.2 eV or more had the right sign. The works were compared with those of 62 pairs, mostly from liquid drops on ceramics or glass and then raised by 28% (the median by which the solid metals' calculated surface energies exceed their liquids' measured surface tensions), and were 0.76 J/m² too high on average, most of all on nitrides, SiC and diamond, and their differences were worse than predicting none (1.04 against 0.54 J/m²). The dipole is unchecked. Where two metals' barriers were calculated to differ by 0.65 eV or more, the measured difference was typically a third of that, so a ranking of metals is the calculation's, and may not hold in real contacts. The 25 electron barriers that were calculated at 0.6 eV or less, with 1.5 eV or more for holes, were 0.5 eV too low on average. About a fifth of the library was added after this comparison: most of its magnets, ordered alloys and semimetals, every crystal of over 24 atoms, and those with Pr, Nd or a noble gas. Eleven electron barriers with those metals, seven of them Cr's, were then 0.77 eV off, or 0.43 without Cr on BN, which was 2.2 eV too low. Three more were stopped unfinished.", "properties": {"electron barrier": {"bar": "missed, with an error in a change of substrate of 0.63 eV, against a bar of 0.40 and 1.31 for predicting no change", "least_change_taken_as_resolved": "0.65 eV"}, "hole barrier": {"bar": "missed, with an error in a change of substrate of 0.80 eV, against a bar of 0.40 and 1.71 for predicting no change", "least_change_taken_as_resolved": "0.8 eV"}}, "failed": {"a barrier's change between two metals on one substrate": "an error of 0.44 eV, against a bar of 0.40 and 0.38 for predicting no change", "work of separation": "an error in a change of 1.04 J/m², against a bar of 0.45 and 0.54 for predicting no change"}}, "known_limit": "Against measurements of liquid metals on crystals with a gap, this method's works of separation did worse than predicting no change. They are those of ideal, clean faces, and can be many times the measured ones, above all on diamond, SiC and nitrides. Our DFT code often warns that a k-mesh, which is shifted off Γ, lacks the crystal's symmetry. For 107 bulk crystals with that warning, the HSE06 gaps were within 0.1 eV of VASP's. Its effect on the slabs is untested.", "warnings": ["Nothing tests how far the two crystals would react in time, or whether this interface could be grown. Other faces, endings or oxygen contents can give very different values."], "caution": "Some of these results are doubtful; see the notes after them.", "substrate": {"formula": "Ba2SnO4", "space_group": "I4/mmm", "lattice_lengths_A": [4.144, 4.144, 13.277], "face": "(001)", "cells_in_the_ending": 1, "outer_planes_before_relaxing": "BaO, SnO₂ at 2.1 Å", "on_the_relaxed_bare_face": "each element's outermost atom lies at a depth of 0.0 Å for O, 0.1 Å for Ba and 2.0 Å for Sn", "hse06_gap_eV": 4.42, "r2scan_rvv10_gap_without_spin_orbit_coupling_eV": 3.47, "spin_orbit_coupling_included": true, "bare_ionisation_energy_eV": 4.86, "bare_electron_affinity_eV": 0.44}, "film": {"formula": "HfTe2", "space_group": "P-3m1", "lattice_lengths_A": [3.964, 3.964, 6.768], "face": "(0001)", "cells_in_the_ending": 1, "outer_planes_before_relaxing": "Te, Hf at 1.7 Å", "on_the_relaxed_bare_face": "each element's outermost atom lies at a depth of 0.0 Å for Te and 1.7 Å for Hf", "note": "The lattice lengths are the unstrained crystal's, and the bare levels the strained film's.", "bare_work_function_eV": 4.93}, "fit": "6 cells of HfTe₂(0001) on 5 of Ba₂SnO₄(001), with [11-20] along [010], in 85.9 Å² and 141 atoms; the film is strained by +4.5% and +0.6% in the plane and −2.1% along its normal", "values": {"electron_barrier_eV": 3.43, "hole_barrier_eV": 0.99, "work_of_separation_J_per_m2": 0.33, "shortest_distance_across_A": 3.3, "interface_dipole_eV": 1.07}, "standard_errors": {"electron_barrier_eV": 0.09, "hole_barrier_eV": 0.09, "interface_dipole_eV": 0.09}, "definitions": {"electron_barrier_eV": "The substrate's conduction edge less the Fermi level.", "hole_barrier_eV": "The Fermi level less the substrate's valence edge.", "work_of_separation_J_per_m2": "The energy to part the interface into two relaxed slabs, with the film still strained.", "shortest_distance_across_A": "The shortest distance between an atom of the substrate and one of the film.", "interface_dipole_eV": "How far joining raises the film's levels against the substrate's, from where a common vacuum level puts them.", "standard_errors": "Rough allowances for tied endings, a field in a slab, charge in r²SCAN's bands or a semimetal's gap on the k-mesh. They aren't statistical, and leave out the method's own error."}, "search": ["the learned potential PET-MAD, with D3's dispersion, relaxed 32 placings, and has a work of separation of 0.45 J/m² for this one", "Ba₂SnO₄ ends, before relaxing and in one cell of its face, in BaO, SnO₂ at 2.1 Å", "HfTe₂ ends, before relaxing and in one cell of its face, in Te, Hf at 1.7 Å"], "other_endings": [], "bonding": "shortest distance across 3.30 Å (Te–O, the film's atom first); contacts within 1.17 times their covalent radii and 0.7 Å of both atoms' shortest: Te–Ba 7.0 per nm² at 3.59–4.05 Å", "structure": {"cell_A": [[4.144, 0.0, 0.0], [0.0, 20.719, 0.0], [0.0, 0.0, 44.8]], "symbols": "O Ba Sn O O Ba O O Ba Sn O O Ba O O Ba Sn O O Ba O O Ba Sn O O Ba O O Ba Sn O O Ba O O Ba Sn O O Ba O O Ba Sn O O Ba O O Ba Sn O O Ba O O Ba Sn O O Ba O O Ba Sn O O Ba O O Ba Sn O O Ba O O Ba Sn O O Ba O O Ba Sn O O Ba O O Ba Sn O O Ba O O Ba Sn O O Ba O Te Hf Te Te Hf Te Te Hf Te Te Hf Te Te Hf Te Te Hf Te Te Hf Te Te Hf Te Te Hf Te Te Hf Te Te Hf Te Te Hf Te", "substrate_atoms": 105, "positions_from_the_learned_potential_A": [[4.14, 0.0, 7.02], [2.07, 2.07, 7.12], [4.14, 0.0, 9.06], [2.07, 0.0, 9.06], [4.14, 2.07, 9.06], [2.07, 2.07, 11.01], [4.14, 0.0, 11.13], [2.07, 2.07, 13.63], [0.0, 0.0, 13.75], [2.07, 2.07, 15.7], [0.0, 2.07, 15.7], [2.07, 0.0, 15.7], [4.14, 4.14, 17.64], [2.07, 2.07, 17.77], [0.0, 0.01, 20.24], [2.08, 2.08, 20.41], [0.0, 0.0, 22.32], [2.08, 0.0, 22.31], [0.01, 2.07, 22.33], [2.05, 2.07, 24.33], [0.01, 4.15, 24.37], [4.14, 4.15, 7.02], [2.07, 6.22, 7.12], [4.14, 4.14, 9.06], [2.07, 4.14, 9.06], [4.14, 6.22, 9.06], [2.07, 6.22, 11.01], [4.14, 4.15, 11.13], [2.07, 6.22, 13.63], [0.0, 4.14, 13.75], [2.07, 6.22, 15.7], [0.0, 6.22, 15.7], [2.07, 4.14, 15.7], [4.14, 8.29, 17.64], [2.07, 6.22, 17.77], [0.01, 4.14, 20.26], [2.07, 6.21, 20.41], [0.0, 4.14, 22.34], [2.08, 4.14, 22.32], [0.0, 6.21, 22.33], [2.09, 6.21, 24.33], [0.01, 8.31, 24.35], [4.14, 8.29, 7.02], [2.07, 10.36, 7.12], [4.14, 8.29, 9.06], [2.07, 8.29, 9.06], [4.14, 10.36, 9.06], [2.07, 10.36, 11.01], [4.14, 8.29, 11.13], [2.07, 10.36, 13.63], [0.0, 8.29, 13.75], [2.07, 10.36, 15.7], [0.0, 10.36, 15.7], [2.07, 8.29, 15.7], [4.14, 12.43, 17.64], [2.07, 10.36, 17.77], [0.0, 8.27, 20.24], [2.08, 10.36, 20.4], [0.0, 8.28, 22.32], [2.08, 8.28, 22.3], [0.01, 10.36, 22.29], [2.06, 10.36, 24.27], [0.02, 12.43, 24.35], [4.14, 12.43, 7.02], [2.07, 14.5, 7.12], [4.14, 12.43, 9.06], [2.07, 12.43, 9.06], [4.14, 14.5, 9.06], [2.07, 14.5, 11.01], [4.14, 12.44, 11.13], [2.07, 14.5, 13.63], [0.0, 12.43, 13.75], [2.07, 14.5, 15.7], [0.0, 14.5, 15.7], [2.07, 12.43, 15.7], [4.14, 16.58, 17.64], [2.07, 14.5, 17.77], [0.0, 12.44, 20.24], [2.08, 14.5, 20.4], [0.0, 12.44, 22.32], [2.08, 12.43, 22.3], [0.01, 14.5, 22.31], [2.06, 14.51, 24.33], [0.02, 16.58, 24.34], [4.14, 16.58, 7.02], [2.07, 18.65, 7.12], [4.14, 16.58, 9.06], [2.07, 16.58, 9.06], [4.14, 18.65, 9.06], [2.07, 18.65, 11.01], [4.14, 16.58, 11.13], [2.07, 18.65, 13.63], [0.0, 16.58, 13.75], [2.07, 18.65, 15.7], [0.0, 18.65, 15.7], [2.07, 16.58, 15.7], [4.14, 20.72, 17.64], [2.07, 18.65, 17.77], [0.01, 16.57, 20.24], [2.08, 18.65, 20.4], [0.01, 16.57, 22.32], [2.08, 16.57, 22.3], [0.01, 18.65, 22.29], [2.06, 18.64, 24.27], [0.01, 20.71, 24.35], [2.13, 1.99, 37.78], [0.06, 3.12, 36.07], [0.06, 0.8, 34.37], [2.13, 1.94, 31.04], [0.06, 3.02, 29.33], [0.05, 0.68, 27.61], [0.06, 19.26, 37.78], [2.13, 20.38, 36.07], [2.13, 18.06, 34.37], [0.05, 19.22, 31.08], [2.13, 20.33, 29.36], [2.13, 17.92, 27.77], [2.13, 15.81, 37.78], [0.06, 16.93, 36.07], [0.06, 14.61, 34.37], [2.13, 15.72, 31.17], [0.06, 16.84, 29.49], [0.05, 14.52, 27.75], [0.06, 12.35, 37.78], [2.13, 13.48, 36.07], [2.13, 11.16, 34.37], [0.05, 12.22, 31.12], [2.12, 13.4, 29.48], [2.13, 11.1, 27.76], [2.13, 8.9, 37.78], [0.06, 10.02, 36.07], [0.06, 7.7, 34.37], [2.12, 8.76, 31.08], [0.05, 9.88, 29.4], [0.05, 7.64, 27.6], [0.06, 5.45, 37.78], [2.13, 6.57, 36.07], [2.13, 4.25, 34.37], [0.05, 5.35, 31.01], [2.13, 6.48, 29.32], [2.13, 4.16, 27.61]], "relaxed_positions_A": [[4.14, 0.0, 7.02], [2.07, 2.07, 7.12], [4.14, 0.0, 9.06], [2.07, 0.0, 9.06], [4.14, 2.07, 9.06], [2.07, 2.07, 11.01], [4.14, 0.0, 11.13], [2.07, 2.07, 13.63], [0.0, 0.0, 13.75], [2.07, 2.07, 15.7], [0.0, 2.07, 15.7], [2.07, 0.0, 15.7], [4.14, 4.14, 17.64], [2.07, 2.07, 17.77], [0.0, 0.01, 20.27], [2.07, 2.08, 20.4], [0.0, 0.01, 22.33], [2.07, 0.01, 22.33], [0.0, 2.07, 22.36], [2.07, 2.07, 24.31], [0.0, 4.14, 24.39], [4.14, 4.15, 7.02], [2.07, 6.22, 7.12], [4.14, 4.14, 9.06], [2.07, 4.14, 9.06], [4.14, 6.22, 9.06], [2.07, 6.22, 11.01], [4.14, 4.15, 11.13], [2.07, 6.22, 13.63], [0.0, 4.14, 13.75], [2.07, 6.22, 15.7], [0.0, 6.22, 15.7], [2.07, 4.14, 15.7], [4.14, 8.29, 17.64], [2.07, 6.22, 17.77], [0.0, 4.14, 20.28], [2.07, 6.21, 20.4], [0.0, 4.14, 22.35], [2.07, 4.14, 22.36], [0.0, 6.21, 22.35], [2.08, 6.21, 24.31], [0.0, 8.3, 24.37], [4.14, 8.29, 7.02], [2.07, 10.36, 7.12], [4.14, 8.29, 9.06], [2.07, 8.29, 9.06], [4.14, 10.36, 9.06], [2.07, 10.36, 11.01], [4.14, 8.29, 11.13], [2.07, 10.36, 13.63], [0.0, 8.29, 13.75], [2.07, 10.36, 15.7], [0.0, 10.36, 15.7], [2.07, 8.29, 15.7], [4.14, 12.43, 17.64], [2.07, 10.36, 17.77], [0.0, 8.27, 20.26], [2.07, 10.36, 20.39], [0.0, 8.28, 22.33], [2.07, 8.28, 22.33], [0.0, 10.36, 22.32], [2.07, 10.36, 24.25], [0.0, 12.43, 24.37], [4.14, 12.43, 7.02], [2.07, 14.5, 7.12], [4.14, 12.43, 9.06], [2.07, 12.43, 9.06], [4.14, 14.5, 9.06], [2.07, 14.5, 11.01], [4.14, 12.44, 11.13], [2.07, 14.5, 13.63], [0.0, 12.43, 13.75], [2.07, 14.5, 15.7], [0.0, 14.5, 15.7], [2.07, 12.43, 15.7], [4.14, 16.58, 17.64], [2.07, 14.5, 17.77], [0.0, 12.43, 20.26], [2.07, 14.5, 20.39], [0.0, 12.44, 22.33], [2.07, 12.43, 22.33], [0.0, 14.5, 22.34], [2.07, 14.5, 24.31], [0.0, 16.58, 24.37], [4.14, 16.58, 7.02], [2.07, 18.65, 7.12], [4.14, 16.58, 9.06], [2.07, 16.58, 9.06], [4.14, 18.65, 9.06], [2.07, 18.65, 11.01], [4.14, 16.58, 11.13], [2.07, 18.65, 13.63], [0.0, 16.58, 13.75], [2.07, 18.65, 15.7], [0.0, 18.65, 15.7], [2.07, 16.58, 15.7], [4.14, 20.72, 17.64], [2.07, 18.65, 17.77], [0.0, 16.58, 20.26], [2.07, 18.65, 20.39], [0.0, 16.57, 22.33], [2.07, 16.58, 22.33], [0.0, 18.65, 22.32], [2.07, 18.65, 24.25], [0.0, 20.71, 24.38], [2.13, 1.98, 37.78], [0.05, 3.1, 36.08], [0.06, 0.78, 34.38], [2.13, 1.94, 31.04], [0.06, 3.02, 29.31], [0.05, 0.67, 27.61], [0.05, 19.25, 37.78], [2.13, 20.37, 36.08], [2.13, 18.05, 34.38], [0.05, 19.22, 31.1], [2.13, 20.33, 29.36], [2.13, 17.91, 27.77], [2.13, 15.79, 37.78], [0.05, 16.92, 36.08], [0.06, 14.6, 34.38], [2.13, 15.72, 31.18], [0.06, 16.84, 29.49], [0.05, 14.52, 27.76], [0.05, 12.34, 37.78], [2.13, 13.46, 36.08], [2.13, 11.14, 34.38], [0.05, 12.23, 31.14], [2.13, 13.4, 29.48], [2.13, 11.11, 27.76], [2.13, 8.89, 37.78], [0.05, 10.01, 36.08], [0.06, 7.69, 34.38], [2.13, 8.76, 31.09], [0.06, 9.9, 29.41], [0.05, 7.65, 27.61], [0.05, 5.44, 37.78], [2.13, 6.56, 36.08], [2.13, 4.24, 34.38], [0.05, 5.34, 31.02], [2.13, 6.48, 29.31], [2.13, 4.15, 27.6]], "largest_force_eV_per_A": 0.013}, "notes_on_the_results": {"warnings": ["HfTe₂ has few states at its Fermi level, which its faces, strain or doping can therefore move, and it's calculated without spin–orbit coupling. On this k-mesh its slab shows a gap of 0.18 eV, within which that level is unsure, and the standard errors allow half of it."]}, "run_times": ["structure search with the learned potential PET-MAD and D3 (141 atoms): 323 s on 16 vCPUs (AMD EPYC).", "r²SCAN+rVV10 potentials and edges of a bulk crystal in our DFT code (7 atoms): 5 s on 16 vCPUs (AMD EPYC).", "HSE06 band edges of a bulk crystal in our DFT code (7 atoms): 8 s on 16 vCPUs (Intel Xeon).", "r²SCAN+rVV10 relaxation of a slab in our DFT code, 3 runs (36 to 141 atoms): 52 to 1,200 s each on 16 vCPUs (AMD EPYC, Intel Xeon).", "r²SCAN+rVV10 single point of a slab in our DFT code, 2 runs (105 to 141 atoms): 124 to 840 s each on 60 vCPUs (Intel Xeon).", "r²SCAN+rVV10 single point of a slab in our DFT code (36 atoms): 254 s on 16 vCPUs (Intel Xeon)."]}